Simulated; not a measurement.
{"series": "Adsorption of SiF4 on α-Al₂O₃(0001)", "what_changes": "how the surface is ended", "about": "These values are gathered from the members' own records, and the series may have further members that aren't given here. A pair of members is compared in the methods that have both. The methods disagree on it if two put it in opposite orders, each by more than any stated margin, and it's otherwise too close to tell if one is within that margin. Signs are counted likewise. A percentage is null where the mean size is within the margin. Agreement between methods doesn't show that they're right.", "quantities": [{"quantity": "adsorption energy, in eV", "methods_and_checks": ["Plane-wave PAW DFT, with one adsorbate in a periodic slab's cell. A learned potential proposed the poses, r²SCAN+rVV10 relaxed the best, and the other functionals took its lowest structure, which they relaxed again on metals and left as it was elsewhere, so another form may be lower in them. Each value is for the lowest structure found in which the adsorbate stays whole, counted from the clean slab and the free adsorbate, and is negative for binding. A member that reacted in every start, or in effect in its lowest structure, is missing. Reactions weren't searched for and no barrier was calculated, so a member with no remark on a lower product may be only metastable too. Members can also differ in their cell, as each one's coverage shows, and unlike surfaces in their slab's thickness and in how fully they're ended."], "members": [{"member": "bare α-Al₂O₃(0001)", "note": "0.7 per nm²; Si bonded to the surface's O at 1.66 Å, with 1 Si–F bond much stretched, with 1 Al–O bond of the slab opened; its class is unchecked against measurements; its own record has a doubt", "r²SCAN+rVV10": -2.3, "rev-vdW-DF2": -2.01, "RPBE-D3": -1.83, "HSE06-D3": -2.2, "ωB97M-V": -2.25}, {"member": "fluorinated α-Al₂O₃(0001), with 15.3 bridging F per nm²", "note": "0.7 per nm²; no bond to the surface; its class is unchecked against measurements", "r²SCAN+rVV10": -0.26, "rev-vdW-DF2": -0.18, "RPBE-D3": -0.21, "HSE06-D3": -0.26, "ωB97M-V": -0.24}, {"member": "hydroxylated α-Al₂O₃(0001), with 15.3 bridging OH per nm²", "note": "0.7 per nm²; Si bonded to the surface's O at 1.65 Å, hydrogen-bonded, with 1 O–H bond of the slab opened; its class is unchecked against measurements", "r²SCAN+rVV10": -0.87, "rev-vdW-DF2": -0.7, "RPBE-D3": -0.47, "HSE06-D3": -0.83, "ωB97M-V": -0.82}], "agreement": {"margin": 0.05, "all methods": {"on_each_member's_sign": {"agree": 3, "disagree": 0}, "on_each_pair's_order": {"agree": 3, "disagree": 0}}, "rev-vdW-DF2 against r²SCAN+rVV10": {"on_each_member's_sign": {"agree": 3, "disagree": 0}, "on_each_pair's_order": {"agree": 3, "disagree": 0}, "mean_difference": 0.18, "mean_absolute_difference_as_percent_of_the_mean_size": 15.7, "mean_absolute_difference_in_changes_between_members_as_percent_of_their_mean_size": 10.3}, "RPBE-D3 against r²SCAN+rVV10": {"on_each_member's_sign": {"agree": 3, "disagree": 0}, "on_each_pair's_order": {"agree": 3, "disagree": 0}, "mean_difference": 0.307, "mean_absolute_difference_as_percent_of_the_mean_size": 26.8, "mean_absolute_difference_in_changes_between_members_as_percent_of_their_mean_size": 20.6}, "HSE06-D3 against r²SCAN+rVV10": {"on_each_member's_sign": {"agree": 3, "disagree": 0}, "on_each_pair's_order": {"agree": 3, "disagree": 0}, "mean_difference": 0.0467, "mean_absolute_difference_as_percent_of_the_mean_size": 4.1, "mean_absolute_difference_in_changes_between_members_as_percent_of_their_mean_size": 4.9}, "ωB97M-V against r²SCAN+rVV10": {"on_each_member's_sign": {"agree": 3, "disagree": 0}, "on_each_pair's_order": {"agree": 3, "disagree": 0}, "mean_difference": 0.04, "mean_absolute_difference_as_percent_of_the_mean_size": 3.5, "mean_absolute_difference_in_changes_between_members_as_percent_of_their_mean_size": 1.5}}}]}